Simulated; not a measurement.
{"formula": "K2SnSi6O15", "space_group": "P-1", "property": "effective masses", "method": {"name": "r²SCAN without spin–orbit coupling or phonons, as the bare bands' conductivity masses, averaged over each edge's carriers at 300 K", "program": "The DFT code and BoltzTraP2 26.3.1", "known_error": "We have no test on bands as narrow as its holes', whose masses depend strongly on the functional, and whose real carriers often hop as small polarons, while in our tests the electrons' masses of 12 semiconductors were 8% off HSE06's."}, "notes": ["A carrier's mass is the harmonic mean over directions.", "The distance to the next band is the least at one k-point, among the states within 0.1 eV of the edge.", "Coordinates of k are in the reciprocal axes of the conventional cell.", "The remaining notes are on the crystal's structure and ground state.", "The gap in r²SCAN is typically 20 to 30% too narrow, by our tests."], "structure": {"cell": {"a": 6.962, "b": 7.325, "c": 7.59, "alpha": 99.57, "beta": 105.78, "gamma": 112.98}, "sites": [["K", "2i", 0.2935, 0.7174, 0.8108], ["Sn", "1a", 0, 0, 0], ["Si", "2i", 0.1517, 0.8361, 0.3708], ["Si", "2i", 0.3053, 0.1946, 0.7463], ["Si", "2i", 0.3147, 0.4995, 0.3166], ["O", "1h", 0.5, 0.5, 0.5], ["O", "2i", 0.1078, 0.2775, 0.1981], ["O", "2i", 0.1156, 0.2675, 0.6591], ["O", "2i", 0.1894, 0.9151, 0.1946], ["O", "2i", 0.2191, 0.6513, 0.4005], ["O", "2i", 0.2773, 0.1113, 0.9238], ["O", "2i", 0.2928, 0.0166, 0.5779], ["O", "2i", 0.449, 0.6038, 0.1835]], "relaxed_in": "r²SCAN", "starting_structure": "a guess, made by putting other elements into another crystal's structure, and relaxing or resizing it with learned potentials"}, "values": {"electron_mass_mₑ": 0.55, "electron_masses_by_direction_mₑ": {"at 5° from [01−1]": 0.52, "at 13° from [011]": 0.54, "at 11° from the normal to the bc plane": 0.58}, "electron_density_of_states_mass_mₑ": 0.54, "effective_density_of_conduction_states_at_300_K_per_cm3": 9.9e+18, "conduction_bottom_at": "Γ", "distance_to_the_next_conduction_band_eV": 1.95, "hole_mass_mₑ": 5.0, "hole_masses_by_direction_mₑ": {"at 13° from [111]": 3.0, "at 10° from [1−11]": 4.4, "at 22° from [10−1]": 26}, "hole_density_of_states_mass_mₑ": 6.0, "effective_density_of_valence_states_at_300_K_per_cm3": 3.7e+20, "valence_top_at": "zone-boundary point k = (−0.5, 0.5, 0.5)", "distance_to_the_next_valence_band_eV": 0.15}, "ground_state": {"method": "r²SCAN", "program": "dft", "energy_above_hull_meV_per_atom": 0, "magnetic_order": "none"}, "run_times": {"this_property": ["r²SCAN single point with band energies, 5 runs (24 atoms, 36 k-points): from 21 s (bands at 212 k-points) to 41 s (bands at 320 k-points) on 16 vCPUs (Intel Xeon), summing to 2.4 min.", "BoltzTraP2, band interpolation and Boltzmann transport (24 atoms, 4 bands, 565 irreducible k-points): 6 s on 4 vCPUs (Intel Xeon).", "Together these used 39 vCPU-minutes."]}}